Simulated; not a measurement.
{"property": "how strain changes a point defect's energies", "host": "α-Al2O3", "formula": "Al2O3", "defect": "Ca on a site of Al paired with Cl on a site of O", "symbol": "Ca_Al–Cl_O", "method": "Plane-wave PAW DFT, in a supercell of 190 sites with one k-point away from Γ, Gaussian smearing of 0.01 eV and no symmetry, at 0 K and without vibrations, dispersion or spin–orbit coupling. Each charge starts from its own lowest site, structure and spin, which a search of many sites, rebonded shapes and random moves had found in r²SCAN and HSE06, without strain and with an older build. HSE06 relaxed the atoms to 0.005 eV/Å without strain, and to 0.01 at each strain of the series. DD-r²SCAN and r²SCAN each moved the atoms again, without strain. Each method has its own lattice and elastic constants, and its cutoff's middle is 510 eV in HSE06, 570 eV in DD-r²SCAN and 570 eV in r²SCAN. DD-r²SCAN is a dielectric-dependent global hybrid on r²SCAN, whose 32.2% of exact exchange is the inverse of r²SCAN's optical permittivity. G₀W₀ gives only the slope of the host's gap, on r²SCAN's orbitals and lattice and among 4×4×4 k-points. Each relaxed cell was searched for lower electronic states, with an open shell's net spin held. A strained one starts from the unstrained structure and magnetic order, so another form may come lower under strain. Dipoles come from the stress less the perfect supercell's, averaged over the defect's own symmetry. Charged formation energies have Kumagai and Oba's correction, with r²SCAN's static permittivity and its slope in the strain. Their dipoles take the band edge's own slope, in place of the program's estimated offset.", "known_error": "Against measurements, and as a share of their mean size, HSE06 missed the volumes of 12 dopants in Si, Ge, GaAs and diamond by 20% on average, the pressure shifts of 16 levels in Si, Ge, GaAs and InP by 19%, and the traceless dipoles of 6 defects in Si and diamond by 26%, with every clear sign right. Most of those levels' shifts are largely the band's own. No other host was checked, and so no oxide or nitride.", "definitions": "Strain and stress are positive in tension. The conventional cell's a lies along x and its b in the plane of x and y, and tensors are listed as xx, yy, zz, yz, xz and xy. The elastic dipole is minus the formation energy's slope in the strain, with the atoms' chemical potentials fixed. The relaxation volume is that energy's slope in the pressure, where 1 Å³ is 6.24 meV/GPa. It's the crystal's change of volume at a fixed number of sites. An atom's listed neighbours are only its nearest, and may leave out bonds that are over about a tenth longer. A charged defect's values depend on where its electrons go, and have the Fermi level tied to the valence band's top unless they name the conduction band. Where a strain splits either edge, dipoles and slopes take its mean, while the series takes the highest valence state and the lowest conduction one. Under biaxial strain the crystal is a film on the named plane with a free face, and under uniaxial stress a bar along the named direction with free sides, both by linear elasticity. Slopes are for the printed orientation under each equivalent plane or direction. The series takes at each sign the one that lowers the energy most, as if the defect could turn. Each charge is oriented and turned by itself, so the difference of two charges' printed slopes needn't be a level's. The values hold only for the printed form and its copies under the host's symmetry. Any form on an unlike site or along an unlike bond wasn't strained, though it can lie close in energy and have slopes of the other sign.", "notes": ["All the methods share a supercell and k-point that needn't have the host's symmetry. Where an unpaired electron has nearly equal orbitals to choose from, that can pick one or turn the dipole."], "host_crystal": {"space_group": "R-3c", "a_b_c_Å": {"HSE06": [4.753, 4.753, 12.98], "DD-r²SCAN": [4.719, 4.719, 12.89], "r²SCAN": [4.759, 4.759, 12.996]}, "volume_per_atom_Å3": {"HSE06": 8.46, "DD-r²SCAN": 8.29, "r²SCAN": 8.5}, "bulk_modulus_GPa": {"HSE06": 258, "DD-r²SCAN": 277, "r²SCAN": 255}, "elastic_constants_in_HSE06_GPa": {"C11": 500, "C12": 166, "C13": 121, "C14": 21, "C24": -21, "C33": 503, "C44": 150, "C56": 21, "C66": 167}, "band_gap_eV": {"HSE06": 8.17, "DD-r²SCAN": 10.51, "r²SCAN": 7.15}, "gap_under_pressure_meV_per_GPa": {"HSE06": 51.3, "DD-r²SCAN": 50.2, "r²SCAN": 49.6, "G₀W₀": 56.8}, "dipole_to_add_per_unit_charge_for_the_conduction_band_in_HSE06_eV": [17.6, 17.6, 5.3, 0.0, 0.0, 0.0]}, "states": [{"charge": 2, "net_spin_μB": 2, "structure_in_HSE06": {"point_group_within_0.04_Å": "1", "in_words": "One Cl has 3 Al at 2.13 to 2.25 Å and 1 Ca at 2.50 Å, and lies on a site of O, which in the perfect crystal has 4 neighbours at a mean 1.91 Å. One Ca has 3 O at 2.08 to 2.17 Å, 2 O at 2.42 to 2.44 Å, 1 Cl at 2.50 Å and 3 Al at 2.90 to 3.00 Å, and lies 0.58 Å from a site of Al, which in the perfect crystal has 6 neighbours at a mean 1.91 Å. The host's other largest moves are O by 0.57 Å, O by 0.43 Å, Al by 0.36 Å and O by 0.33 Å. The largest moments, in μB, are 0.51 on O, 0.44 on O, 0.41 on O and 0.34 on O.", "nearest_atoms_Å": ["Cl -0.86 0.01 -0.90", "Ca 0.86 -0.01 0.90", "O 2.91 -0.23 1.23", "O -0.41 -1.64 1.26", "Al -1.83 1.57 -1.99", "Al -1.85 -1.66 0.03", "O -0.19 1.86 1.20", "Al 0.85 0.01 -2.35", "O 1.50 -1.30 -1.05", "O 1.48 1.29 -1.06", "Al 3.12 -1.42 -0.26", "Al 0.72 2.73 -0.28", "Al 3.23 1.41 2.08", "O 4.64 -1.40 1.05", "O -0.05 3.98 1.09"]}, "Bader_charges_and_volumes_in_HSE06": "Cl -0.87 e and 16.7 Å³; Ca +1.55 e and 9.9 Å³; the perfect host's Al +2.59 e and 3.1 Å³; the perfect host's O -1.72 e and 12.0 Å³", "elastic_dipole_eV": {"HSE06": [36.8, 32.2, 47.6, -8.1, -1.6, 3.5], "DD-r²SCAN": [39.9, 34.3, 50.0, -8.8, -2.1, 3.9], "r²SCAN": [36.6, 32.5, 46.3, -7.9, -1.9, 3.2]}, "relaxation_volume_Å3": {"HSE06": 24.4, "DD-r²SCAN": 24.1, "r²SCAN": 24.3}, "relaxation_volume_with_the_Fermi_level_at_the_conduction_band_Å3": {"HSE06": 40.8, "DD-r²SCAN": 40.2, "r²SCAN": 40.2}, "slopes_of_the_formation_energy": {"meV_per_%_of_biaxial_strain": {"(0 0 1)": {"HSE06": -460, "DD-r²SCAN": -501, "r²SCAN": -473}}, "meV_per_%_of_strain_under_uniaxial_stress": {"[1 0 0]": {"HSE06": -206, "DD-r²SCAN": -229, "r²SCAN": -208}, "[0 1 0]": {"HSE06": -97, "DD-r²SCAN": -103, "r²SCAN": -108}, "[1 1 0]": {"HSE06": -181, "DD-r²SCAN": -198, "r²SCAN": -185}}}}, {"charge": 1, "net_spin_μB": 1, "structure_in_HSE06": {"point_group_within_0.04_Å": "1", "in_words": "One Cl has 3 Al at 2.13 to 2.24 Å and 1 Ca at 2.51 Å, and lies on a site of O, which in the perfect crystal has 4 neighbours at a mean 1.91 Å. One Ca has 3 O at 2.08 to 2.10 Å, 2 O at 2.38 to 2.44 Å, 1 Cl at 2.51 Å and 2 Al at 2.86 to 2.97 Å, and lies 0.55 Å from a site of Al, which in the perfect crystal has 6 neighbours at a mean 1.91 Å. The host's other largest moves are O by 0.58 Å, Al by 0.38 Å, O by 0.36 Å and Al by 0.31 Å. The largest moments, in μB, are 0.48 on O and 0.37 on O.", "nearest_atoms_Å": ["Cl 0.41 -0.77 -0.90", "Ca -0.41 0.77 0.90", "O -1.31 2.62 1.27", "O -1.43 -1.02 1.23", "O 1.61 0.44 1.30", "Al -0.49 -2.39 -1.94", "Al 2.33 -0.81 0.08", "Al -0.48 0.71 -2.32", "O 0.34 1.94 -1.03", "O -1.90 0.61 -1.03", "Al -0.37 3.40 -0.23", "Al -2.73 -0.78 -0.15", "O -1.15 4.69 1.10"]}, "Bader_charges_and_volumes_in_HSE06": "Cl -0.88 e and 16.6 Å³; Ca +1.54 e and 9.7 Å³", "elastic_dipole_eV": {"HSE06": [39.5, 32.8, 37.9, 1.6, 8.4, -1.4], "DD-r²SCAN": [42.3, 34.9, 39.8, 1.7, 9.1, -1.6], "r²SCAN": [39.3, 33.2, 37.0, 1.5, 8.1, -1.4]}, "relaxation_volume_Å3": {"HSE06": 22.9, "DD-r²SCAN": 22.6, "r²SCAN": 22.9}, "relaxation_volume_with_the_Fermi_level_at_the_conduction_band_Å3": {"HSE06": 31.1, "DD-r²SCAN": 30.6, "r²SCAN": 30.9}, "slopes_of_the_formation_energy": {"meV_per_%_of_biaxial_strain": {"(0 0 1)": {"HSE06": -540, "DD-r²SCAN": -580, "r²SCAN": -551}}, "meV_per_%_of_strain_under_uniaxial_stress": {"[1 0 0]": {"HSE06": -231, "DD-r²SCAN": -249, "r²SCAN": -231}, "[0 1 0]": {"HSE06": -198, "DD-r²SCAN": -215, "r²SCAN": -205}, "[1 1 0]": {"HSE06": -140, "DD-r²SCAN": -150, "r²SCAN": -147}}}}, {"charge": 0, "net_spin_μB": 0, "structure_in_HSE06": {"point_group_within_0.1_Å": "1", "in_words": "One Cl has 3 Al at 2.13 to 2.23 Å and 1 Ca at 2.48 Å, and lies 0.15 Å from a site of O, which in the perfect crystal has 4 neighbours at a mean 1.91 Å. One Ca has 3 O at 2.02 to 2.08 Å, 2 O at 2.40 to 2.47 Å, 1 Cl at 2.48 Å and 1 Al at 2.87 Å, and lies 0.53 Å from a site of Al, which in the perfect crystal has 6 neighbours at a mean 1.91 Å. The host's other largest moves are O by 0.42 Å, O by 0.40 Å, Al by 0.39 Å and Al by 0.32 Å.", "nearest_atoms_Å": ["Cl 0.40 -0.74 -0.91", "Ca -0.40 0.74 0.91", "O -1.35 2.48 1.26", "O -1.48 -1.00 1.25", "O 1.62 0.48 1.32", "Al -0.53 -2.35 -1.93", "Al 2.30 -0.76 0.10", "Al -0.51 0.76 -2.29", "O 0.30 1.98 -1.01", "O -1.94 0.64 -1.03", "Al -0.44 3.42 -0.12"]}, "Bader_charges_and_volumes_in_HSE06": "Cl -0.89 e and 16.6 Å³; Ca +1.52 e and 9.6 Å³", "elastic_dipole_eV": {"HSE06": [40.7, 39.2, 28.4, 1.8, 7.3, -0.9], "DD-r²SCAN": [43.5, 41.8, 29.6, 1.9, 7.7, -1.0], "r²SCAN": [40.7, 39.1, 27.9, 1.8, 7.2, -0.9]}, "relaxation_volume_Å3": {"HSE06": 22.3, "DD-r²SCAN": 22.0, "r²SCAN": 22.4}, "slopes_of_the_formation_energy": {"meV_per_%_of_biaxial_strain": {"(0 0 1)": {"HSE06": -662, "DD-r²SCAN": -710, "r²SCAN": -666}}, "meV_per_%_of_strain_under_uniaxial_stress": {"[1 0 0]": {"HSE06": -239, "DD-r²SCAN": -258, "r²SCAN": -243}, "[0 1 0]": {"HSE06": -250, "DD-r²SCAN": -271, "r²SCAN": -253}, "[1 1 0]": {"HSE06": -207, "DD-r²SCAN": -223, "r²SCAN": -209}}}}], "levels": [{"transition": "(+2/+1)", "notes": ["In r²SCAN it lies outside the gap."], "above_the_valence_band_eV": {"HSE06": 0.32, "DD-r²SCAN": 1.25, "r²SCAN": -0.27}, "growth_of_its_distance_from_the_valence_band_meV_per_GPa": {"HSE06": -9, "DD-r²SCAN": -10, "r²SCAN": -9}, "growth_of_its_distance_from_the_conduction_band_meV_per_GPa": {"HSE06": 61, "DD-r²SCAN": 60, "r²SCAN": 58}}, {"transition": "(+1/0)", "above_the_valence_band_eV": {"HSE06": 0.84, "DD-r²SCAN": 1.8, "r²SCAN": 0.23}, "growth_of_its_distance_from_the_valence_band_meV_per_GPa": {"HSE06": -4, "DD-r²SCAN": -4, "r²SCAN": -4}, "growth_of_its_distance_from_the_conduction_band_meV_per_GPa": {"HSE06": 55, "DD-r²SCAN": 54, "r²SCAN": 53}}], "agreement_of_the_methods": "Each of the defect's volumes and slopes has 3 methods. Of the 20 that aren't close to zero, they agree on every sign, and their range is a median 7% of the largest size. They agree on the order of the charges' volumes.", "series_in_HSE06": {"hydrostatic_pressure": {"volume_change_%": [-1.5, 0.0, 1.5], "pressure_GPa": [3.99, 0.0, -3.74], "band_gap_eV": [8.369, 8.17, 7.973], "charge_+2": {"change_in_formation_energy_meV": [586, 0, -580], "the_same_at_the_conduction_band_meV": [984, 0, -974], "mean_distance_from_Cl_to_its_3_nearest_Al_Å": [2.166, 2.177, 2.19], "mean_distance_from_Ca_to_its_3_nearest_O_Å": [2.106, 2.119, 2.132]}, "charge_+1": {"change_in_formation_energy_meV": [554, 0, -546], "the_same_at_the_conduction_band_meV": [753, 0, -742], "mean_distance_from_Cl_to_its_3_nearest_Al_Å": [2.16, 2.172, 2.184], "mean_distance_from_Ca_to_its_3_nearest_O_Å": [2.076, 2.088, 2.101]}, "charge_0": {"change_in_formation_energy_meV": [542, 0, -533], "mean_distance_from_Cl_to_its_3_nearest_Al_Å": [2.158, 2.17, 2.183], "mean_distance_from_Ca_to_its_3_nearest_O_Å": [2.048, 2.058, 2.07]}, "(+2/+1)_above_the_valence_band_eV": [0.287, 0.319, 0.353], "(+1/0)_above_the_valence_band_eV": [0.832, 0.844, 0.856]}, "biaxial_strain_on_(0 0 1)": {"strain_%": [-2.0, -1.0, 0.0, 1.0, 2.0], "stress_GPa": [-13.01, -6.29, 0.0, 5.88, 11.37], "volume_change_per_unit_strain": 1.52, "band_gap_eV": [8.594, 8.408, 8.17, 7.843, 7.519], "rise_of_the_valence_top_beyond_its_mean_slope_meV": [222, 88, 0, -2, -6], "charge_+2": {"change_in_formation_energy_meV": [1364, 633, 0, -458, -928], "the_same_at_the_conduction_band_meV": [2212, 1109, 0, -1112, -2230], "mean_distance_from_Cl_to_its_3_nearest_Al_Å": [2.151, 2.164, 2.177, 2.191, 2.205], "mean_distance_from_Ca_to_its_3_nearest_O_Å": [2.085, 2.102, 2.119, 2.137, 2.156]}, "charge_+1": {"change_in_formation_energy_meV": [1316, 631, 0, -537, -1071], "the_same_at_the_conduction_band_meV": [1740, 869, 0, -864, -1722], "mean_distance_from_Cl_to_its_3_nearest_Al_Å": [2.146, 2.159, 2.172, 2.185, 2.199], "mean_distance_from_Ca_to_its_3_nearest_O_Å": [2.057, 2.073, 2.088, 2.104, 2.122]}, "charge_0": {"change_in_formation_energy_meV": [1349, 668, 0, -656, -1298], "mean_distance_from_Cl_to_its_3_nearest_Al_Å": [2.144, 2.157, 2.17, 2.184, 2.198], "mean_distance_from_Ca_to_its_3_nearest_O_Å": [2.031, 2.044, 2.058, 2.073, 2.089]}, "(+2/+1)_above_the_valence_band_eV": [0.271, 0.317, 0.319, 0.24, 0.176], "(+1/0)_above_the_valence_band_eV": [0.876, 0.881, 0.844, 0.725, 0.616]}, "uniaxial_stress_along_[1 0 0]_unless_another_is_named": {"strain_%": [-1.0, 0.0, 1.0], "stress_GPa": [-4.3, 0.0, 4.23], "volume_change_per_unit_strain": 0.53, "band_gap_eV": [8.242, 8.17, 8.053], "rise_of_the_valence_top_beyond_its_mean_slope_meV": [40, 0, 0], "charge_+2": {"direction": ["[0 1 0]", null, "[1 0 0]"], "change_in_formation_energy_meV": [174, 0, -207], "the_same_at_the_conduction_band_meV": [318, 0, -441], "mean_distance_from_Cl_to_its_3_nearest_Al_Å": [2.176, 2.177, 2.183], "mean_distance_from_Ca_to_its_3_nearest_O_Å": [2.113, 2.119, 2.127]}, "charge_+1": {"direction": ["[1 1 0]", null, "[1 0 0]"], "change_in_formation_energy_meV": [178, 0, -230], "the_same_at_the_conduction_band_meV": [250, 0, -347], "mean_distance_from_Cl_to_its_3_nearest_Al_Å": [2.17, 2.172, 2.179], "mean_distance_from_Ca_to_its_3_nearest_O_Å": [2.084, 2.088, 2.093]}, "charge_0": {"direction": ["[1 1 0]", null, "[0 1 0]"], "change_in_formation_energy_meV": [206, 0, -250], "mean_distance_from_Cl_to_its_3_nearest_Al_Å": [2.168, 2.17, 2.176], "mean_distance_from_Ca_to_its_3_nearest_O_Å": [2.054, 2.058, 2.065]}, "(+2/+1)_above_the_valence_band_eV": [0.323, 0.319, 0.295], "(+1/0)_above_the_valence_band_eV": [0.872, 0.844, 0.824]}}, "run_times": ["HSE06 relaxation and search for lower states of the perfect supercell, in the DFT code (190 atoms): 35 s on one H200.", "HSE06 relaxation and search for lower states, in the DFT code, 3 runs (190 atoms): 25 to 46 s each on one H100.", "HSE06 relaxations and searches for lower states under strain of the perfect supercell, in the DFT code (190 atoms): 43 s on one H100.", "HSE06 relaxations and searches for lower states under strain of the perfect supercell, in the DFT code, 4 runs (190 atoms): 38 to 74 s each on one H200.", "HSE06 relaxations and searches for lower states under strain, in the DFT code, 3 runs (190 atoms): 160 to 192 s each on one H100.", "DD-r²SCAN relaxation and search for lower states of the perfect supercell, in the DFT code (190 atoms): 36 s on one H200.", "DD-r²SCAN relaxation and search for lower states, in the DFT code, 3 runs (190 atoms): 38 to 63 s each on one H100.", "r²SCAN relaxation and search for lower states of the perfect supercell, in the DFT code (190 atoms): 118 s on 8 vCPUs (AMD EPYC).", "r²SCAN relaxation and search for lower states, in the DFT code, 3 runs (190 atoms): 142 to 504 s each on 8 vCPUs (AMD EPYC 9755)."]}